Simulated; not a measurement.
{"formula": "LaCuTe2", "space_group": "P-42_1m", "property": "band gap", "method": {"name": "HSE06, without phonons or spin–orbit coupling, but for the values that name the coupling", "program": "dft", "known_error": "In our tests on 80 compounds of Cu or Ag, HSE06 missed the measured gap by 0.35 eV on average, and was usually too narrow."}, "notes": ["The change that spin–orbit coupling makes to the gap is from HSE06 made self-consistent with it."], "caution": "The crystal's structure or ground state is in some doubt; see the notes after the results.", "values": {"band_gap_eV": 1.76, "gap_type": "direct", "valence_top_at": "Γ", "conduction_bottom_at": "Γ", "least_direct_gap_eV": 1.76, "band_gap_with_spin_orbit_eV": 1.57, "least_direct_gap_with_spin_orbit_eV": 1.57}, "structure": {"cell": {"a": 7.096, "c": 5.071}, "sites": [["Cu", "2a", 0, 0, 0], ["La", "2c", 0, 0.5, 0.2974], ["Te", "4e", 0.197, 0.697, 0.7968]], "relaxed_in": "r²SCAN+rVV10", "starting_structure": "a guess, made by putting other elements into a structure that a learned potential had relaxed, and scaling its cell"}, "ground_state": {"method": "r²SCAN+rVV10", "program": "dft", "energy_above_hull_meV_per_atom": 231, "band_gap_eV": 1.18, "band_gap_with_spin_orbit_eV": 1.17, "magnetic_order": "none"}, "notes_on_the_results": {"notes": ["The remaining notes are on the crystal's structure and ground state.", "The crystal's relaxation moved far from the starting structure.", "Another structure of this formula, one built by analogy with a form of LaCuSe₂, in space group P2_1/c, lies 185 meV per atom below the crystal."]}, "run_times": {"this_property": ["HSE06 single point with band energies (8 atoms, 54 k-points, bands at 6 k-points): 33 s on 16 vCPUs (AMD EPYC).", "HSE06 single point (8 atoms, 16 k-points): 11 s on 16 vCPUs (AMD EPYC).", "HSE06+SOC single point (8 atoms, 16 k-points): 69 s on 16 vCPUs (AMD EPYC).", "Together these used 30 vCPU-minutes."]}}